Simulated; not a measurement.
{"property": "how strain changes a point defect's energies", "host": "wurtzite GaN", "formula": "GaN", "defect": "Mn on a site of Ga paired with Zn on a site of Ga", "symbol": "Mn_Ga–Zn_Ga", "method": "Plane-wave PAW DFT, in a supercell of 300 sites with one k-point at Γ, Gaussian smearing of 0.01 eV and no symmetry, at 0 K and without vibrations, dispersion or spin–orbit coupling. Each charge starts from its own lowest site, structure and spin, which a search of many sites, rebonded shapes and random moves had found in r²SCAN and HSE06, without strain and with an older build. HSE06 relaxed the atoms to 0.005 eV/Å without strain, and to 0.01 at each strain of the series. DD-r²SCAN and r²SCAN each moved the atoms again, without strain. Each method has its own lattice and elastic constants, and its cutoff's middle is 510 eV in HSE06, 570 eV in DD-r²SCAN and 570 eV in r²SCAN. DD-r²SCAN is a dielectric-dependent global hybrid on r²SCAN, whose 18.4% of exact exchange is the inverse of r²SCAN's optical permittivity. G₀W₀ gives only the slope of the host's gap, on r²SCAN's orbitals and lattice and among 6×6×2 k-points, and warned that its gap or screening isn't converged. Each relaxed cell was searched for lower electronic states, with an open shell's net spin held. A strained one starts from the unstrained structure and magnetic order, so another form may come lower under strain. Dipoles come from the stress less the perfect supercell's, averaged over the defect's own symmetry. Charged formation energies have Kumagai and Oba's correction, with r²SCAN's static permittivity and its slope in the strain. Their dipoles take the band edge's own slope, in place of the program's estimated offset.", "known_error": "Against measurements, and as a share of their mean size, HSE06 missed the volumes of 12 dopants in Si, Ge, GaAs and diamond by 20% on average, the pressure shifts of 16 levels in Si, Ge, GaAs and InP by 19%, and the traceless dipoles of 6 defects in Si and diamond by 26%, with every clear sign right. Most of those levels' shifts are largely the band's own. No other host was checked, and so no oxide or nitride.", "definitions": "Strain and stress are positive in tension. The conventional cell's a lies along x and its b in the plane of x and y, and tensors are listed as xx, yy, zz, yz, xz and xy. The elastic dipole is minus the formation energy's slope in the strain, with the atoms' chemical potentials fixed. The relaxation volume is that energy's slope in the pressure, where 1 Å³ is 6.24 meV/GPa. It's the crystal's change of volume at a fixed number of sites. An atom's listed neighbours are only its nearest, and may leave out bonds that are over about a tenth longer. A charged defect's values depend on where its electrons go, and have the Fermi level tied to the valence band's top unless they name the conduction band. Where a strain splits either edge, dipoles and slopes take its mean, while the series takes the highest valence state and the lowest conduction one. Under biaxial strain the crystal is a film on the named plane with a free face, and under uniaxial stress a bar along the named direction with free sides, both by linear elasticity. Slopes are for the printed orientation under each equivalent plane or direction. The series takes at each sign the one that lowers the energy most, as if the defect could turn. Each charge is oriented and turned by itself, so the difference of two charges' printed slopes needn't be a level's. The values hold only for the printed form and its copies under the host's symmetry. Any form on an unlike site or along an unlike bond (basal instead of along c, or the reverse) wasn't strained, though it can lie close in energy and have slopes of the other sign.", "notes": ["By the search it can also take the charge -2, at which it wasn't strained."], "host_crystal": {"space_group": "P6_3mc", "a_b_c_Å": {"HSE06": [3.185, 3.185, 5.178], "DD-r²SCAN": [3.171, 3.171, 5.157], "r²SCAN": [3.184, 3.184, 5.184]}, "volume_per_atom_Å3": {"HSE06": 11.37, "DD-r²SCAN": 11.23, "r²SCAN": 11.38}, "bulk_modulus_GPa": {"HSE06": 199, "DD-r²SCAN": 209, "r²SCAN": 196}, "elastic_constants_in_HSE06_GPa": {"C11": 368, "C12": 134, "C13": 96, "C33": 402, "C44": 101, "C66": 117}, "band_gap_eV": {"HSE06": 3.22, "DD-r²SCAN": 3.81, "r²SCAN": 2.37}, "gap_under_pressure_meV_per_GPa": {"HSE06": 38.6, "DD-r²SCAN": 37.6, "r²SCAN": 35.7, "G₀W₀": 46.2}, "dipole_to_add_per_unit_charge_for_the_conduction_band_in_HSE06_eV": [5.9, 5.9, 11.2, 0.0, 0.0, 0.0]}, "states": [{"charge": 1, "net_spin_μB": 2, "structure_in_HSE06": {"point_group_within_0.04_Å": "m", "in_words": "One Mn has 4 N at 1.74 to 1.83 Å, and lies on a site of Ga, which in the perfect crystal has 4 neighbours at a mean 1.95 Å. One Zn has 3 N at 1.99 Å and 1 N at 2.19 Å, and lies on a site of Ga, which in the perfect crystal has 4 neighbours at a mean 1.95 Å. The largest moments, in μB, are 2.08 on Mn.", "nearest_atoms_Å": ["Mn 0.00 -0.96 -1.30", "Zn 0.00 0.96 1.30", "N 0.00 -1.05 0.44", "N 0.00 0.76 -1.90", "N 1.49 -1.83 -1.91", "N -1.49 -1.83 -1.91", "N 1.66 1.83 0.63", "N -1.66 1.83 0.63", "N 0.00 0.87 3.30"]}, "Bader_charges_and_volumes_in_HSE06": "Mn +1.69 e and 8.2 Å³; Zn +1.13 e and 10.5 Å³; the perfect host's Ga +1.69 e and 9.1 Å³; the perfect host's N -1.69 e and 13.7 Å³", "elastic_dipole_eV": {"HSE06": [1.2, 1.3, -1.8, 0.5, 0.0, 0.0], "DD-r²SCAN": [1.5, 1.5, -1.7, 0.4, 0.0, 0.0], "r²SCAN": [1.3, 1.3, -1.8, 0.3, 0.0, 0.0]}, "relaxation_volume_Å3": {"HSE06": 0.2, "DD-r²SCAN": 0.3, "r²SCAN": 0.2}, "relaxation_volume_with_the_Fermi_level_at_the_conduction_band_Å3": {"HSE06": 6.4, "DD-r²SCAN": 6.4, "r²SCAN": 5.9}, "slopes_of_the_formation_energy": {"meV_per_%_of_biaxial_strain": {"(0 0 1)": {"HSE06": -34, "DD-r²SCAN": -39, "r²SCAN": -35}}, "meV_per_%_of_strain_under_uniaxial_stress": {"[1 0 0], [1 1 0], [0 1 0]": {"HSE06": -12, "DD-r²SCAN": -13, "r²SCAN": -12}}}}, {"charge": 0, "net_spin_μB": 3, "structure_in_HSE06": {"point_group_within_0.04_Å": "m", "in_words": "One Mn has 4 N at 1.80 to 1.94 Å, and lies on a site of Ga, which in the perfect crystal has 4 neighbours at a mean 1.95 Å. One Zn has 4 N at 2.00 to 2.14 Å, and lies on a site of Ga, which in the perfect crystal has 4 neighbours at a mean 1.95 Å. The largest moments, in μB, are 2.95 on Mn.", "nearest_atoms_Å": ["Mn 0.81 0.47 -1.29", "Zn -0.81 -0.47 1.29", "N 0.91 0.52 0.51", "N -0.72 -0.42 -1.91", "N 0.77 2.31 -1.91", "N 2.39 -0.48 -1.91", "N -0.77 -2.36 0.63", "N -2.43 0.51 0.63", "N -0.77 -0.44 3.30"]}, "Bader_charges_and_volumes_in_HSE06": "Mn +1.65 e and 8.9 Å³; Zn +1.13 e and 10.5 Å³", "elastic_dipole_eV": {"HSE06": [1.3, 4.1, -1.3, 0.0, 0.0, -2.4], "DD-r²SCAN": [1.5, 4.4, -1.2, 0.0, 0.0, -2.5], "r²SCAN": [0.8, 3.6, -1.5, 0.1, 0.1, -2.4]}, "relaxation_volume_Å3": {"HSE06": 1.1, "DD-r²SCAN": 1.2, "r²SCAN": 0.8}, "slopes_of_the_formation_energy": {"meV_per_%_of_biaxial_strain": {"(0 0 1)": {"HSE06": -60, "DD-r²SCAN": -65, "r²SCAN": -51}}, "meV_per_%_of_strain_under_uniaxial_stress": {"[1 0 0], [1 1 0]": {"HSE06": -2, "DD-r²SCAN": -3, "r²SCAN": 1}, "[0 1 0]": {"HSE06": -57, "DD-r²SCAN": -60, "r²SCAN": -54}}}}, {"charge": -1, "net_spin_μB": 4, "structure_in_HSE06": {"point_group_within_0.04_Å": "m", "in_words": "One Mn has 4 N at 1.88 to 2.01 Å, and lies on a site of Ga, which in the perfect crystal has 4 neighbours at a mean 1.95 Å. One Zn has 4 N at 2.02 to 2.08 Å, and lies on a site of Ga, which in the perfect crystal has 4 neighbours at a mean 1.95 Å. The largest moments, in μB, are 3.68 on Mn.", "nearest_atoms_Å": ["Mn 0.78 0.45 -1.26", "Zn -0.78 -0.45 1.26", "N 0.94 0.54 0.61", "N -0.84 -0.49 -1.99", "N 0.78 2.35 -1.91", "N 2.42 -0.50 -1.91", "N -0.78 -2.36 0.61", "N -2.43 0.51 0.61", "N -0.77 -0.45 3.29"]}, "Bader_charges_and_volumes_in_HSE06": "Mn +1.55 e and 9.7 Å³; Zn +1.12 e and 10.5 Å³", "elastic_dipole_eV": {"HSE06": [3.8, 5.1, 3.7, 1.3, 2.3, -1.1], "DD-r²SCAN": [4.4, 5.5, 3.8, 1.3, 2.2, -0.9], "r²SCAN": [2.4, 3.9, 3.9, 1.5, 2.5, -1.3]}, "relaxation_volume_Å3": {"HSE06": 3.4, "DD-r²SCAN": 3.5, "r²SCAN": 2.8}, "relaxation_volume_with_the_Fermi_level_at_the_conduction_band_Å3": {"HSE06": -2.8, "DD-r²SCAN": -2.5, "r²SCAN": -2.9}, "slopes_of_the_formation_energy": {"meV_per_%_of_biaxial_strain": {"(0 0 1)": {"HSE06": -71, "DD-r²SCAN": -81, "r²SCAN": -45}}, "meV_per_%_of_strain_under_uniaxial_stress": {"[1 0 0], [1 1 0]": {"HSE06": -16, "DD-r²SCAN": -20, "r²SCAN": -5}, "[0 1 0]": {"HSE06": -40, "DD-r²SCAN": -42, "r²SCAN": -35}}}}], "levels": [{"transition": "(+1/0)", "above_the_valence_band_eV": {"HSE06": 0.9, "DD-r²SCAN": 1.06, "r²SCAN": 0.85}, "growth_of_its_distance_from_the_valence_band_meV_per_GPa": {"HSE06": 6, "DD-r²SCAN": 6, "r²SCAN": 4}, "growth_of_its_distance_from_the_conduction_band_meV_per_GPa": {"HSE06": 33, "DD-r²SCAN": 32, "r²SCAN": 32}}, {"transition": "(0/-1)", "above_the_valence_band_eV": {"HSE06": 1.35, "DD-r²SCAN": 1.53, "r²SCAN": 1.26}, "growth_of_its_distance_from_the_valence_band_meV_per_GPa": {"HSE06": 14, "DD-r²SCAN": 14, "r²SCAN": 12}, "growth_of_its_distance_from_the_conduction_band_meV_per_GPa": {"HSE06": 24, "DD-r²SCAN": 23, "r²SCAN": 23}}], "agreement_of_the_methods": "Each of the defect's volumes and slopes has 3 methods. Of the 15 that aren't close to zero, they agree on every sign, and their range is a median 14% of the largest size. They agree on the order of the charges' volumes.", "series_in_HSE06": {"hydrostatic_pressure": {"volume_change_%": [-1.5, 0.0, 1.5], "pressure_GPa": [3.09, 0.0, -2.88], "band_gap_eV": [3.341, 3.225, 3.11], "charge_+1": {"change_in_formation_energy_meV": [2, 0, -5], "the_same_at_the_conduction_band_meV": [118, 0, -120], "mean_distance_from_Mn_to_its_4_nearest_N_Å": [1.797, 1.804, 1.811], "mean_distance_from_Zn_to_its_4_nearest_N_Å": [2.027, 2.04, 2.054]}, "charge_0": {"change_in_formation_energy_meV": [19, 0, -22], "mean_distance_from_Mn_to_its_4_nearest_N_Å": [1.88, 1.889, 1.898], "mean_distance_from_Zn_to_its_4_nearest_N_Å": [2.025, 2.038, 2.051]}, "charge_-1": {"change_in_formation_energy_meV": [62, 0, -64], "mean_distance_from_Mn_to_its_4_nearest_N_Å": [1.964, 1.975, 1.986], "mean_distance_from_Zn_to_its_4_nearest_N_Å": [2.025, 2.038, 2.05]}, "(+1/0)_above_the_valence_band_eV": [0.919, 0.902, 0.886], "(0/-1)_above_the_valence_band_eV": [1.391, 1.348, 1.305]}, "biaxial_strain_on_(0 0 1)": {"strain_%": [-2.0, -1.0, 0.0, 1.0, 2.0], "stress_GPa": [-9.77, -4.71, 0.0, 4.37, 8.4], "volume_change_per_unit_strain": 1.52, "band_gap_eV": [3.321, 3.282, 3.225, 3.094, 2.944], "rise_of_the_valence_top_beyond_its_mean_slope_meV": [15, 4, 0, 62, 137], "charge_+1": {"change_in_formation_energy_meV": [52, 30, 0, 20, 38], "the_same_at_the_conduction_band_meV": [148, 88, 0, -111, -243], "mean_distance_from_Mn_to_its_4_nearest_N_Å": [1.788, 1.796, 1.804, 1.813, 1.821], "mean_distance_from_Zn_to_its_4_nearest_N_Å": [2.013, 2.027, 2.04, 2.055, 2.07]}, "charge_0": {"change_in_formation_energy_meV": [98, 54, 0, -65, -139], "mean_distance_from_Mn_to_its_4_nearest_N_Å": [1.868, 1.878, 1.889, 1.9, 1.911], "mean_distance_from_Zn_to_its_4_nearest_N_Å": [2.011, 2.024, 2.038, 2.052, 2.067]}, "charge_-1": {"change_in_formation_energy_meV": [72, 53, 0, -146, -322], "mean_distance_from_Mn_to_its_4_nearest_N_Å": [1.952, 1.963, 1.975, 1.988, 2.001], "mean_distance_from_Zn_to_its_4_nearest_N_Å": [2.011, 2.025, 2.038, 2.05, 2.062]}, "(+1/0)_above_the_valence_band_eV": [0.948, 0.926, 0.902, 0.818, 0.725], "(0/-1)_above_the_valence_band_eV": [1.322, 1.346, 1.348, 1.267, 1.165]}, "uniaxial_stress_along_[1 0 0]_unless_another_is_named": {"strain_%": [-1.0, 0.0, 1.0], "stress_GPa": [-3.15, 0.0, 3.02], "volume_change_per_unit_strain": 0.52, "band_gap_eV": [3.206, 3.225, 3.166], "rise_of_the_valence_top_beyond_its_mean_slope_meV": [39, 0, 36], "charge_+1": {"direction": ["[1 0 0]", null, "[1 1 0]"], "change_in_formation_energy_meV": [47, 0, 21], "the_same_at_the_conduction_band_meV": [28, 0, -38], "mean_distance_from_Mn_to_its_4_nearest_N_Å": [1.801, 1.804, 1.807], "mean_distance_from_Zn_to_its_4_nearest_N_Å": [2.037, 2.04, 2.046]}, "charge_0": {"direction": ["[1 0 0]", null, "[0 1 0]"], "change_in_formation_energy_meV": [-12, 0, -59], "mean_distance_from_Mn_to_its_4_nearest_N_Å": [1.885, 1.889, 1.892], "mean_distance_from_Zn_to_its_4_nearest_N_Å": [2.033, 2.038, 2.042]}, "charge_-1": {"direction": ["[1 0 0]", null, "[0 1 0]"], "change_in_formation_energy_meV": [-28, 0, -78], "mean_distance_from_Mn_to_its_4_nearest_N_Å": [1.97, 1.975, 1.979], "mean_distance_from_Zn_to_its_4_nearest_N_Å": [2.034, 2.038, 2.042]}, "(+1/0)_above_the_valence_band_eV": [0.843, 0.902, 0.823], "(0/-1)_above_the_valence_band_eV": [1.331, 1.348, 1.328]}}, "run_times": ["HSE06 relaxation and search for lower states of the perfect supercell, in the DFT code (300 atoms): 44 s on one H100.", "HSE06 relaxation and search for lower states, in the DFT code, 3 runs (300 atoms): 53 to 72 s each on one H100.", "HSE06 relaxations and searches for lower states under strain of the perfect supercell, in the DFT code, 5 runs (300 atoms): 83 to 145 s each on one H200.", "HSE06 relaxations and searches for lower states under strain, in the DFT code, 3 runs (300 atoms): 351 to 454 s each on one H100.", "DD-r²SCAN relaxation and search for lower states of the perfect supercell, in the DFT code (300 atoms): 58 s on one H200.", "DD-r²SCAN relaxation and search for lower states, in the DFT code, 3 runs (300 atoms): 78 to 97 s each on one H100.", "r²SCAN relaxation and search for lower states of the perfect supercell, in the DFT code (300 atoms): 103 s on 32 vCPUs (AMD EPYC).", "r²SCAN relaxation and search for lower states, in the DFT code, 3 runs (300 atoms): 252 to 364 s each on 32 vCPUs (AMD EPYC 9755, Intel Xeon 6975P-C)."]}